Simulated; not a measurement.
{"series": "Wet etching by HO₂⁻, keeping its O–O bond, with 3 further water molecules: Si–NH₂, with NH₂ or NHSiH₃ on the centre", "what_changes": "the number of NHSiH₃ groups on the centre", "about": "These values are gathered from the members' own records, and the series may have further members that aren't given here. A pair of members is compared in the methods that have both. The methods disagree on it if two put it in opposite orders, each by more than any stated margin, and it's otherwise too close to tell if one is within that margin. Signs are counted likewise. A percentage is null where the mean size is within the margin. Agreement between methods doesn't show that they're right.", "quantities": [{"quantity": "the free-energy barrier at 25 °C, in kJ/mol, as the largest rise from the separate reactants, their complex or an intermediate", "methods_and_checks": ["Each cluster is a free molecule, whose name gives the bond that breaks after a dash, or as atoms 1 and 2 of its SMILES, and one step's rate isn't a film's etch rate. The functionals' values are def2-TZVPD single points by PySCF 2.15.1, in SMD water unless another continuum is named, on B3LYP-D4's structures, which a learned potential proposed, and with B3LYP-D4's vibrations. Any CCSD(T) is Psi4 1.11's DLPNO, with MP2's correction to the basis limit and ωB97M-V's solvation. The separate reactants are the cluster alone, and the etchant with its waters, each at 1 mol/L but for water, which is pure. Every method's barrier is along the path whose top is the lowest found by ωB97M-V, though it may start from a minimum beside that path, and every method's highest free energy is on that same path, which needn't be the lowest by the other methods. These calculations missed their check against measurements. ωB97M-V's barriers are 13 kJ/mol (17%) off on average for molecules in water, and order 49 of 53 clearly different pairs rightly, but its differences are about as far off as the measured ones are large. Against films' etch rates it's 27 kJ/mol (30%) off for Si, Ge and their compounds, and 44 (54%) too low for metals' oxides. It orders only 24 of 35 clear pairs of films rightly, and wrongly makes nitride faster than silica in dilute HF, and Ge slower than Si in H₂O₂."], "members": [{"member": "Si(NH₂)₃–NH₂", "note": "Associative.", "ωB97M-V": 63.0, "PBE0-D3(BJ)": 61.7, "r²SCAN-D4": 55.6, "LC-ωPBE-D3(BJ)": 66.4, "CCSD(T)": 66.4, "ωB97M-V in C-PCM": 75.0}, {"member": "Si(NHSiH₃)(NH₂)₂–NH₂", "note": "Associative.", "ωB97M-V": 52.3, "PBE0-D3(BJ)": 53.4, "r²SCAN-D4": 47.1, "LC-ωPBE-D3(BJ)": 56.7, "ωB97M-V in C-PCM": 57.6}, {"member": "Si(NHSiH₃)₂(NH₂)–NH₂", "note": "Associative.", "ωB97M-V": 50.5, "PBE0-D3(BJ)": 51.3, "r²SCAN-D4": 45.7, "LC-ωPBE-D3(BJ)": 53.2, "ωB97M-V in C-PCM": 55.2}, {"member": "Si(NHSiH₃)₃–NH₂", "note": "Associative.", "ωB97M-V": 57.8, "PBE0-D3(BJ)": 54.2, "r²SCAN-D4": 48.0, "LC-ωPBE-D3(BJ)": 59.9, "ωB97M-V in C-PCM": 58.5}], "agreement": {"margin": 4.0, "all methods": {"on_each_member's_sign": {"agree": 4, "disagree": 0}, "on_each_pair's_order": {"agree": 3, "disagree": 0, "too_close_to_tell": 3}}, "PBE0-D3(BJ) against ωB97M-V": {"on_each_member's_sign": {"agree": 4, "disagree": 0}, "on_each_pair's_order": {"agree": 3, "disagree": 0, "too_close_to_tell": 3}, "mean_difference": -0.75, "mean_absolute_difference_as_percent_of_the_mean_size": 3.0, "mean_absolute_difference_in_changes_between_members_as_percent_of_their_mean_size": 37.7}, "r²SCAN-D4 against ωB97M-V": {"on_each_member's_sign": {"agree": 4, "disagree": 0}, "on_each_pair's_order": {"agree": 3, "disagree": 0, "too_close_to_tell": 3}, "mean_difference": -6.8, "mean_absolute_difference_as_percent_of_the_mean_size": 12.2, "mean_absolute_difference_in_changes_between_members_as_percent_of_their_mean_size": 40.0}, "LC-ωPBE-D3(BJ) against ωB97M-V": {"on_each_member's_sign": {"agree": 4, "disagree": 0}, "on_each_pair's_order": {"agree": 4, "disagree": 0, "too_close_to_tell": 2}, "mean_difference": 3.15, "mean_absolute_difference_as_percent_of_the_mean_size": 5.6, "mean_absolute_difference_in_changes_between_members_as_percent_of_their_mean_size": 17.7}, "ωB97M-V in C-PCM against ωB97M-V": {"on_each_member's_sign": {"agree": 4, "disagree": 0}, "on_each_pair's_order": {"agree": 3, "disagree": 0, "too_close_to_tell": 3}, "mean_difference": 5.68, "mean_absolute_difference_as_percent_of_the_mean_size": 10.2, "mean_absolute_difference_in_changes_between_members_as_percent_of_their_mean_size": 80.2}}}, {"quantity": "the path's highest free energy above the separate reactants at 25 °C, in kJ/mol", "methods_and_checks": ["Each cluster is a free molecule, whose name gives the bond that breaks after a dash, or as atoms 1 and 2 of its SMILES, and one step's rate isn't a film's etch rate. The functionals' values are def2-TZVPD single points by PySCF 2.15.1, in SMD water unless another continuum is named, on B3LYP-D4's structures, which a learned potential proposed, and with B3LYP-D4's vibrations. Any CCSD(T) is Psi4 1.11's DLPNO, with MP2's correction to the basis limit and ωB97M-V's solvation. The separate reactants are the cluster alone, and the etchant with its waters, each at 1 mol/L but for water, which is pure. Every method's barrier is along the path whose top is the lowest found by ωB97M-V, though it may start from a minimum beside that path, and every method's highest free energy is on that same path, which needn't be the lowest by the other methods. These calculations missed their check against measurements. ωB97M-V's barriers are 13 kJ/mol (17%) off on average for molecules in water, and order 49 of 53 clearly different pairs rightly, but its differences are about as far off as the measured ones are large. Against films' etch rates it's 27 kJ/mol (30%) off for Si, Ge and their compounds, and 44 (54%) too low for metals' oxides. It orders only 24 of 35 clear pairs of films rightly, and wrongly makes nitride faster than silica in dilute HF, and Ge slower than Si in H₂O₂."], "members": [{"member": "Si(NH₂)₃–NH₂", "ωB97M-V": 63.0, "PBE0-D3(BJ)": 61.7, "r²SCAN-D4": 55.6, "LC-ωPBE-D3(BJ)": 66.4, "CCSD(T)": 66.4, "ωB97M-V in C-PCM": 75.0}, {"member": "Si(NHSiH₃)(NH₂)₂–NH₂", "ωB97M-V": 52.3, "PBE0-D3(BJ)": 53.4, "r²SCAN-D4": 47.1, "LC-ωPBE-D3(BJ)": 56.7, "ωB97M-V in C-PCM": 57.6}, {"member": "Si(NHSiH₃)₂(NH₂)–NH₂", "ωB97M-V": 50.5, "PBE0-D3(BJ)": 51.3, "r²SCAN-D4": 45.7, "LC-ωPBE-D3(BJ)": 53.2, "ωB97M-V in C-PCM": 55.2}, {"member": "Si(NHSiH₃)₃–NH₂", "ωB97M-V": 57.8, "PBE0-D3(BJ)": 54.2, "r²SCAN-D4": 48.0, "LC-ωPBE-D3(BJ)": 59.9, "ωB97M-V in C-PCM": 58.5}], "agreement": {"margin": 4.0, "all methods": {"on_each_member's_sign": {"agree": 4, "disagree": 0}, "on_each_pair's_order": {"agree": 3, "disagree": 0, "too_close_to_tell": 3}}, "PBE0-D3(BJ) against ωB97M-V": {"on_each_member's_sign": {"agree": 4, "disagree": 0}, "on_each_pair's_order": {"agree": 3, "disagree": 0, "too_close_to_tell": 3}, "mean_difference": -0.75, "mean_absolute_difference_as_percent_of_the_mean_size": 3.0, "mean_absolute_difference_in_changes_between_members_as_percent_of_their_mean_size": 37.7}, "r²SCAN-D4 against ωB97M-V": {"on_each_member's_sign": {"agree": 4, "disagree": 0}, "on_each_pair's_order": {"agree": 3, "disagree": 0, "too_close_to_tell": 3}, "mean_difference": -6.8, "mean_absolute_difference_as_percent_of_the_mean_size": 12.2, "mean_absolute_difference_in_changes_between_members_as_percent_of_their_mean_size": 40.0}, "LC-ωPBE-D3(BJ) against ωB97M-V": {"on_each_member's_sign": {"agree": 4, "disagree": 0}, "on_each_pair's_order": {"agree": 4, "disagree": 0, "too_close_to_tell": 2}, "mean_difference": 3.15, "mean_absolute_difference_as_percent_of_the_mean_size": 5.6, "mean_absolute_difference_in_changes_between_members_as_percent_of_their_mean_size": 17.7}, "ωB97M-V in C-PCM against ωB97M-V": {"on_each_member's_sign": {"agree": 4, "disagree": 0}, "on_each_pair's_order": {"agree": 3, "disagree": 0, "too_close_to_tell": 3}, "mean_difference": 5.68, "mean_absolute_difference_as_percent_of_the_mean_size": 10.2, "mean_absolute_difference_in_changes_between_members_as_percent_of_their_mean_size": 80.2}}}]}